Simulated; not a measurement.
{"reaction": "Pt(MeCp)(CH3)3 + HCl → Pt(CH3)3Cl + MeCpH", "what": "Protolysis in the gas: the Cl of HCl takes the place of MeCp on Pt, and that leaves with its H.", "abbreviations": {"MeCpH": "1-methylcyclopentadiene, C6H8", "MeCp": "methylcyclopentadienyl, C6H7"}, "about": "One reaction of two uncharged molecules in the gas. The first is a precursor for atomic layer or chemical vapour deposition, a fragment of one or the product of its earlier exchanges, and the other a co-reactant, etchant, by-product or radical that it may meet. Such reactions run where doses overlap, and are only analogues of those on a surface. The reaction was listed by rule, so the same pair may react faster in another way, and its molecules may never have been made. Each is taken as a monomer, though some, such as BH3 and many of Al's, dimerise. Formulas show which atoms are joined, and no multiple bonds.", "method": {"program": "PySCF 2.15.1, in Gaussian basis sets with density fitting. Elements beyond Kr have scalar-relativistic core potentials, and lighter ones no relativity.", "search": "The learned potential OrbMol-v2 searched each molecule's shapes, conformers and spins. It sought the path from random guesses with the bonds half made, and by drawing the free molecules together, and followed each saddle down on both sides. Isomers of one complex are taken to interconvert freely.", "structures": "The lowest few forms of each molecule and the lowest path's saddles were relaxed in ωB97X-D3(BJ), in def2-TZVP with def2-SVP on C and H. So were that path's intermediates, and the reactants' complex and the deepest one where the potential binds them by over 34 kJ/mol, in one whole spin. That functional also gave the harmonic vibrations (by finite differences), the dipoles, the Mayer bond orders and the Hirshfeld charges, whose free atoms are spherical, spin-restricted Hartree–Fock ones.", "energies": "Single points on those structures in def2-TZVPD, with no counterpoise correction. ωB97M-V is the main method, and each molecule has the spin that is lowest in it. Open shells are unrestricted, and so is a singlet saddle, pair's complex or molecule with a partly filled d shell, where ωB97X-D3(BJ) finds that lower. Those states were tested for stability only in that functional, from which the others start. The d⁰ molecules of Cr, Ru and Os were tested too, unless a doubt says otherwise, but are taken as open shells only where all four functionals prefer that by 8 kJ/mol or more, since exact exchange favours it. Other singlet molecules are restricted and untested. r²SCAN has no exact exchange, and usually puts barriers too low. Spin–orbit coupling is left out, but for the levels of free O, OH and halogen atoms, which are from separate first-order PBE0 runs in our DFT code.", "thermal_terms": "Ideal gases at 1 bar, of rigid rotors with unscaled harmonic vibrations, each in one conformer. The entropy of modes under about 100 cm⁻¹ is damped by Grimme's formula. All the methods share these terms.", "rates": "Transition-state theory from the free reactants over each saddle, with Eckart's tunnelling. That is in series with their meeting, as hard spheres 5 Å across, and with the products' parting, by detailed balance with such a meeting (or for a single product, with its falling apart at kT/h). They're forward rates, in the limit of high pressure, with any complex in a steady state. An error of 10 kJ/mol changes one eightfold at 300 °C. The shared entropies' error can be tenfold too, and isn't in the spread."}, "known_errors": ["Against measurements on small molecules, ωB97M-V missed three of our five marks. Its reaction enthalpies are off by 7 kJ/mol on average (8%) in 27 cases with no transition metal, which passed, and by 20 (24%) in 14 with one, which missed. Its 16 rates of abstraction are off threefold on average, which passed. Its 12 other rates are off twentyfold, and their changes between like cases by 106%, which missed. The worst are its only two of transition metals: Ti(NMe2)4 with NH3 is ten million times too slow, for no known reason, and Fe(CO)4 with H2, which changes spin, 20,000 times too fast. Its 20 activation energies are off by 7 kJ/mol (42%), which missed. In that order CCSD(T), which lacks that Ti case, is off by 6%, 16%, elevenfold, eightfold and 21%. Four more cases have no calculated rate. Nearly all the rates are of silanes and germanes, and none is of Mo, W, Ru, Rh or Ir, nor of an exchange between centres, a silylation, an addition to an oxo or a transfer of O.", "In 47 random cases with a rate, most of them small, a separate search from other random starts gave one over ten times higher in 1 (2%), by 300,000 times, and over ten times lower in 2.", "DFT refines only the potential's lowest saddle for a stage, unless that fails. "], "molecules": {"Pt(MeCp)(CH3)3": {"spin": "singlet", "reacting_bonds": ["Pt–C 2.31 Å, order 0.29; summed over that group's 5 donor atoms, 1.36"], "charges_e": ["Pt +0.49"], "dipole_D": 1.75, "symmetry_number": 1}, "HCl": {"spin": "singlet", "reacting_bonds": ["H–Cl 1.28 Å, order 0.99"], "dipole_D": 1.26, "symmetry_number": 1}, "Pt(CH3)3Cl": {"spin": "singlet", "reacting_bonds": ["Pt–Cl 2.33 Å, order 0.75"], "charges_e": ["Pt +0.52"], "dipole_D": 4.31, "symmetry_number": 1}, "MeCpH": {"spin": "singlet", "reacting_bonds": ["H–C 1.11 Å, order 0.92"], "dipole_D": 0.74, "symmetry_number": 1}}, "reaction_enthalpy_at_298_K_kJ_mol": {"ωB97M-V": 51.3, "PW6B95-D3(BJ)": 46.3, "PBE0-D3(BJ)": 43.1, "r²SCAN-D4": 34.7, "range": "16.6 kJ/mol, 38% of their mean size", "signs": "agree"}, "of_which_zero_point_kJ_mol": 7.8, "reaction_entropy_at_298_K_J_mol_K": 52.7, "ωB97M-V_reaction_free_energy_at_1_bar_kJ_mol": {"100 °C": 31.5, "200 °C": 26.3, "300 °C": 21.3, "400 °C": 16.4}, "paths": [{"whole_spin": "singlet", "tries": 128, "path": "The lowest found. A lower one may exist.", "stages": [{"saddle_between": "the reactants' complex and the products' complex, by descents on the potential, whose saddle is like this one", "imaginary_mode_cm-1": "114i", "enthalpy_over_the_free_reactants_at_298_K_kJ_mol": {"ωB97M-V": 73.0, "PW6B95-D3(BJ)": 64.7, "PBE0-D3(BJ)": 57.3, "r²SCAN-D4": 47.1, "range": "25.9 kJ/mol, 43% of their mean size", "signs": "agree"}, "of_which_zero_point_kJ_mol": 3.0, "entropy_at_298_K_J_mol_K": -141.8, "parting": ["Pt–C 2.33 Å, order 0.34; summed over that group's 5 donor atoms, 0.94", "H–Cl 1.32 Å, order 0.85"], "forming": ["Pt–Cl 3.00 Å, order 0.21", "H–C 1.87 Å, order 0.10"], "charge_on_the_first_reactants_atoms_e": 0.0, "structure_Å": "Pt 0.00 0.00 0.00; C -0.22 -2.01 0.22; H -0.18 -2.56 -0.72; H 0.60 -2.35 0.88; H -1.19 -2.18 0.72; C 1.12 -0.49 -1.64; H 1.74 0.39 -1.87; H 1.79 -1.35 -1.44; H 0.49 -0.73 -2.51; C -1.62 -0.01 -1.19; H -2.52 0.18 -0.57; H -1.72 -0.98 -1.70; H -1.51 0.79 -1.94; C -0.10 0.19 3.91; H -0.52 0.73 4.78; H 0.92 -0.13 4.17; H -0.71 -0.72 3.76; C -0.11 1.05 2.68; C 0.89 1.96 2.29; H 1.80 2.19 2.85; C 0.50 2.57 1.06; H 1.06 3.31 0.50; C -0.78 2.08 0.72; H -1.42 2.47 -0.07; C -1.15 1.09 1.71; H -2.14 0.64 1.83; Cl 2.69 -0.43 1.24; H 2.08 0.60 1.78"}], "lowest_complexes_found": [{"what": "the products' complex", "enthalpy_over_the_free_reactants_at_298_K_kJ_mol": {"ωB97M-V": -27.4, "PBE0-D3(BJ)": -31.6, "r²SCAN-D4": -41.7, "range": "14.3 kJ/mol, 43% of their mean size", "signs": "agree"}, "entropy_at_298_K_J_mol_K": -143.0, "parting": ["Pt–C 2.46 Å, order 0.25; summed over that group's 5 donor atoms, 0.47", "H–Cl 5.09 Å, order 0.00"], "forming": ["Pt–Cl 2.38 Å, order 0.68", "H–C 1.10 Å, order 0.91"], "charge_on_the_first_reactants_atoms_e": 0.34}]}], "rates": {"°C": [100, 200, 300, 400], "log10_rate_constant_cm3_per_molecule_and_s": {"ωB97M-V": [-24.1, -21.8, -20.2, -19.1], "PW6B95-D3(BJ)": [-22.9, -20.8, -19.5, -18.5], "PBE0-D3(BJ)": [-21.9, -20.0, -18.8, -17.9], "r²SCAN-D4": [-20.4, -18.9, -17.9, -17.1], "range": [3.7, 2.9, 2.3, 2.0]}, "ωB97M-V_log10_chance_per_collision": [-14.7, -12.4, -10.9, -9.8], "ωB97M-V_limited_at_300_°C_by": "a saddle", "ωB97M-V_tunnelling_factor_at_the_highest_saddle": [1.0, 1.0, 1.0, 1.0]}, "doubts": ["Some of these results are doubtful; see the notes after them."], "notes_on_the_results": {"doubts": ["A complex didn't converge in PW6B95-D3(BJ).", "DFT didn't confirm the potential's lowest saddle for a stage of the singlet path, so the one given is from its next, which was up to 39 kJ/mol higher."]}, "run_times": ["search over shapes, conformers and spins, with the learned potential OrbMol-v2 (26 atoms): 144 s on 16 vCPUs (AMD EPYC).", "ωB97X-D3(BJ) relaxations and vibrations, and single points in four functionals, in PySCF, 2 runs (14 to 26 atoms): 458 to 2,424 s each on 8 vCPUs (AMD EPYC, Intel Xeon).", "search over shapes, conformers and spins, with the learned potential OrbMol-v2, 3 runs (2 to 14 atoms): 10 to 39 s each on 4 vCPUs (AMD EPYC, Intel Xeon).", "ωB97X-D3(BJ) relaxations and vibrations, and single points in four functionals, in PySCF, 2 runs (2 to 14 atoms): 8 to 354 s each on 4 vCPUs (AMD EPYC).", "search for a reaction's path, with the learned potential OrbMol-v2, 2 runs (28 atoms): 1,033 to 1,076 s each on 16 vCPUs (AMD EPYC).", "ωB97X-D3(BJ) saddle search and vibrations, and single points in four functionals, in PySCF (28 atoms): 8,956 s on 8 vCPUs (AMD EPYC).", "ωB97X-D3(BJ) relaxation of a complex, its vibrations, and single points in four functionals, in PySCF (28 atoms): 8,516 s on 8 vCPUs (AMD EPYC)."]}